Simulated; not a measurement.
{"material": "R-3c Al₂O₃(0001) on P4/nmm BaHBr(101)", "family": "junctions of semiconductors and insulators", "design": {"substrate": "BaHBr", "film": "Al2O3", "fit": 1}, "method": "One abrupt interface between two stoichiometric slabs in vacuum, at 0 K, with the film strained to the substrate. Indices are on the axes of each space group's standard setting. Each crystal was relaxed beforehand in r²SCAN+rVV10 in VASP. The learned potential PET-MAD ranked its faces and endings, and with D3 chose the arrangement, and but for magnetic metals and some other magnets set the film's thinning and inner displacements and each slab's far face, which DFT holds as they are. r²SCAN+rVV10 in our DFT code (PAW, 480 eV, dipole correction) relaxed up to 6 Å on each side of the interface, and the same atoms of each slab alone, for up to three pairs of endings. The values are those of the pair with the highest work of separation less the cost of its two cuts, which is the potential's less what the bare slabs gain in DFT. Band edges are those of the unstrained bulk crystals in HSE06, plus any spin–orbit shift from r²SCAN in VASP, lined up by the atoms' potentials in each slab's middle, and followed to the interface along any field there.", "check_against_measurements": {"summary": "The valence offsets were compared with published measurements on 103 pairs, whatever face was measured, and the conduction offsets on 40, many of them derived from measured gaps. They were 0.91 and 0.93 eV off (root mean square). Half of the valence offsets were within 0.38 eV, but 19 missed by over 1 eV, and the worst by 3.9 eV. Sorted afterwards, those with a face that is said to be made neutral by a partly filled plane, or with a warning of a field, did no better than predicting no change, and those with a gap of over 6 eV were about 1.2 eV off. The work and the dipole are unchecked. About a fifth of the library was added after this comparison: most of its magnets, ordered alloys and semimetals, every crystal of over 24 atoms, and those with Pr, Nd or a noble gas.", "properties": {"valence offset": {"bar": "missed, with a mean error in a change of 0.92 eV, against a bar of 0.35 and 1.76 for predicting no change", "least_change_taken_as_resolved": "0.95 eV"}, "conduction offset": {"bar": "missed, with a mean error in a change of 0.70 eV, against a bar of 0.35 and 1.42 for predicting no change", "least_change_taken_as_resolved": "0.95 eV"}}}, "known_limit": "Our DFT code often warns that a k-mesh, which is shifted off Γ, lacks the crystal's symmetry. For 107 bulk crystals with that warning, the HSE06 gaps were within 0.1 eV of VASP's. Its effect on the slabs is untested.", "warnings": ["Nothing tests how far the two crystals would react in time, or whether this interface could be grown. Other faces, endings or oxygen contents can give very different values."], "caution": "Some of these results are doubtful; see the notes after them.", "substrate": {"formula": "BaHBr", "space_group": "P4/nmm", "lattice_lengths_A": [4.518, 4.518, 7.338], "face": "(101)", "cells_in_the_ending": 1, "outer_planes_before_relaxing": "Br, H at 0.6 Å, Ba at 1.3 Å, Ba at 1.8 Å", "on_the_relaxed_bare_face": "each element's outermost atom lies at a depth of 0.0 Å for Br, 0.6 Å for H and 1.2 Å for Ba", "hse06_gap_eV": 4.08, "r2scan_rvv10_gap_without_spin_orbit_coupling_eV": 3.44, "spin_orbit_coupling_included": true, "bare_ionisation_energy_eV": 6.37, "bare_electron_affinity_eV": 2.3}, "film": {"formula": "Al2O3", "space_group": "R-3c", "lattice_lengths_A": [4.749, 4.749, 12.952], "face": "(0001)", "cells_in_the_ending": 1, "outer_planes_before_relaxing": "Al, O₃ at 0.8 Å, Al at 1.7 Å, Al at 2.2 Å", "on_the_relaxed_bare_face": "each element's outermost atom lies at a depth of 0.0 Å for Al and 0.1 Å for O", "note": "The lattice lengths are the unstrained crystal's, and the bare levels the strained film's.", "hse06_gap_eV": 8.2, "r2scan_rvv10_gap_without_spin_orbit_coupling_eV": 7.18, "spin_orbit_coupling_included": false, "bare_ionisation_energy_eV": 7.7, "bare_electron_affinity_eV": -0.49}, "fit": "2 cells of Al₂O₃(0001) on 1 of BaHBr(101), with [1-210] along [010], in 38.9 Å² and 110 atoms; the film is strained by +4.8% and −4.9% in the plane and +0.4% along its normal", "values": {"valence_offset_eV": -1.29, "conduction_offset_eV": 2.83, "work_of_separation_J_per_m2": 1.13, "shortest_distance_across_A": 1.66, "interface_dipole_eV": 0.04, "alignment": "straddling (type I), with the lower conduction edge in BaHBr and the higher valence edge in BaHBr"}, "standard_errors": {}, "definitions": {"valence_offset_eV": "The film's valence edge less the substrate's.", "conduction_offset_eV": "The film's conduction edge less the substrate's.", "work_of_separation_J_per_m2": "The energy to part the interface into two relaxed slabs, with the film still strained.", "shortest_distance_across_A": "The shortest distance between an atom of the substrate and one of the film.", "interface_dipole_eV": "How far joining raises the film's levels against the substrate's, from where a common vacuum level puts them."}, "search": ["the learned potential PET-MAD, with D3's dispersion, relaxed 32 placings, and has a work of separation of 1.13 J/m² for this one", "BaHBr ends, before relaxing and in one cell of its face, in Br, H at 0.6 Å, Ba at 1.3 Å, Ba at 1.8 Å", "Al₂O₃ ends, before relaxing and in one cell of its face, in Al, O₃ at 0.8 Å, Al at 1.7 Å, Al at 2.2 Å"], "other_endings": [], "bonding": "shortest distance across 1.66 Å (Al–H, the film's atom first); contacts within 1.17 times their covalent radii and 0.7 Å of both atoms' shortest: Al–H 2.6 per nm² at 1.66 Å, Al–Br 2.6 per nm² at 2.41 Å, O–Ba 7.7 per nm² at 2.69–3.05 Å", "structure": {"cell_A": [[4.518, 0.0, 0.0], [0.0, 8.618, 0.0], [0.0, 0.0, 50.4]], "symbols": "Br H Ba Ba H Br Br H Ba Ba H Br Br H Ba Ba H Br Br H Ba Ba H Br Br H Ba Ba H Br Al O O O Al Al O O O Al Al O O O Al Al O O O Al Al O O O Al Al O O O Al Al O O O Al Al O O O Al Al O O O Al Al O O O Al Al O O O Al Al O O O Al Al O O O Al Al O O O Al Al O O O Al Al O O O Al", "substrate_atoms": 30, "positions_from_the_learned_potential_A": [[2.26, 3.16, 7.44], [2.26, 6.65, 7.99], [0.01, 5.28, 8.63], [2.26, 0.39, 9.18], [0.0, 7.78, 9.78], [0.0, 2.46, 10.57], [2.26, 5.63, 11.19], [2.26, 0.32, 11.83], [0.0, 7.73, 12.57], [2.26, 2.73, 13.0], [0.0, 1.51, 13.74], [0.0, 4.85, 14.34], [2.26, 7.98, 15.07], [2.26, 2.7, 15.67], [0.0, 1.48, 16.42], [2.26, 5.1, 16.84], [0.0, 3.88, 17.59], [0.0, 7.21, 18.19], [2.26, 1.73, 18.91], [2.26, 5.06, 19.51], [0.0, 3.85, 20.26], [2.26, 7.45, 20.73], [0.0, 6.26, 21.42], [4.52, 0.75, 22.37], [2.26, 4.27, 22.58], [2.26, 7.42, 23.35], [0.0, 6.23, 24.03], [2.25, 0.97, 25.14], [2.24, 6.96, 25.51], [4.5, 3.13, 24.91], [0.22, 2.84, 42.96], [0.89, 1.29, 42.8], [0.95, 4.35, 42.76], [3.06, 2.88, 42.77], [2.42, 1.42, 41.89], [2.41, 4.26, 41.64], [1.67, 0.06, 40.6], [3.79, 1.4, 40.61], [1.65, 2.73, 40.68], [0.11, 2.86, 39.75], [2.4, 1.32, 39.28], [0.82, 4.1, 38.46], [3.24, 2.79, 38.44], [0.82, 1.48, 38.42], [2.4, 4.26, 37.6], [0.11, 2.75, 37.12], [1.68, 2.92, 36.25], [3.78, 4.23, 36.27], [3.94, 1.23, 36.29], [2.37, 1.39, 35.43], [0.14, 8.5, 34.95], [3.08, 2.67, 34.12], [0.98, 1.35, 34.1], [3.08, 0.04, 34.09], [0.14, 2.83, 33.26], [2.37, 1.32, 32.78], [3.94, 1.48, 31.92], [1.52, 2.79, 31.94], [3.94, 4.1, 31.96], [2.36, 4.27, 31.12], [0.14, 2.72, 30.62], [0.84, 1.2, 29.74], [0.98, 4.17, 29.8], [3.11, 2.82, 29.71], [2.4, 1.32, 28.77], [0.12, 8.45, 28.46], [1.66, 8.56, 27.53], [3.85, 1.24, 27.52], [1.73, 2.67, 27.59], [0.05, 2.81, 27.31], [2.48, 7.15, 42.96], [3.15, 5.6, 42.8], [3.21, 0.04, 42.76], [0.8, 7.18, 42.77], [0.16, 5.73, 41.89], [0.15, 8.56, 41.64], [3.92, 4.37, 40.6], [1.54, 5.71, 40.61], [3.91, 7.04, 40.68], [2.37, 7.17, 39.75], [0.15, 5.63, 39.28], [3.08, 8.41, 38.46], [0.98, 7.1, 38.44], [3.08, 5.79, 38.42], [0.14, 8.57, 37.6], [2.37, 7.06, 37.12], [3.94, 7.22, 36.25], [1.52, 8.53, 36.27], [1.68, 5.54, 36.29], [0.11, 5.7, 35.43], [2.4, 4.19, 34.95], [0.82, 6.97, 34.12], [3.24, 5.66, 34.1], [0.82, 4.35, 34.09], [2.4, 7.14, 33.26], [0.11, 5.63, 32.78], [1.68, 5.79, 31.92], [3.78, 7.1, 31.94], [1.68, 8.41, 31.96], [0.11, 8.56, 31.08], [2.4, 7.03, 30.61], [3.11, 5.52, 29.81], [3.24, 8.5, 29.75], [0.83, 7.18, 29.72], [0.1, 5.65, 28.78], [2.35, 4.14, 28.53], [3.88, 4.32, 27.67], [1.55, 5.51, 27.67], [3.98, 7.02, 27.57], [2.31, 6.95, 27.17]], "relaxed_positions_A": [[2.26, 3.16, 7.44], [2.26, 6.65, 7.99], [0.01, 5.28, 8.63], [2.26, 0.39, 9.18], [0.0, 7.78, 9.78], [0.0, 2.46, 10.57], [2.26, 5.63, 11.19], [2.26, 0.32, 11.83], [0.0, 7.73, 12.57], [2.26, 2.73, 13.0], [0.0, 1.51, 13.74], [0.0, 4.85, 14.34], [2.26, 7.98, 15.07], [2.26, 2.7, 15.67], [0.0, 1.48, 16.42], [2.26, 5.1, 16.84], [0.0, 3.88, 17.59], [0.0, 7.21, 18.19], [2.26, 1.73, 18.91], [2.26, 5.06, 19.51], [0.0, 3.85, 20.26], [2.26, 7.46, 20.72], [0.0, 6.26, 21.42], [4.52, 0.79, 22.36], [2.26, 4.27, 22.59], [2.26, 7.43, 23.36], [0.0, 6.24, 24.03], [2.26, 0.97, 25.12], [2.24, 6.97, 25.5], [4.51, 3.12, 24.92], [0.22, 2.84, 42.96], [0.89, 1.29, 42.8], [0.95, 4.35, 42.77], [3.06, 2.87, 42.78], [2.42, 1.42, 41.9], [2.4, 4.25, 41.64], [1.66, 0.06, 40.6], [3.79, 1.4, 40.61], [1.65, 2.73, 40.68], [0.11, 2.85, 39.75], [2.4, 1.32, 39.29], [0.82, 4.1, 38.46], [3.24, 2.79, 38.44], [0.82, 1.48, 38.42], [2.4, 4.26, 37.6], [0.11, 2.75, 37.12], [1.68, 2.91, 36.25], [3.78, 4.22, 36.27], [3.94, 1.23, 36.3], [2.37, 1.39, 35.43], [0.14, 8.5, 34.95], [3.08, 2.66, 34.13], [0.98, 1.35, 34.11], [3.08, 0.04, 34.09], [0.14, 2.82, 33.26], [2.37, 1.31, 32.78], [3.94, 1.48, 31.92], [1.52, 2.79, 31.94], [3.94, 4.1, 31.96], [2.36, 4.26, 31.12], [0.14, 2.71, 30.62], [0.84, 1.2, 29.75], [0.98, 4.17, 29.8], [3.11, 2.82, 29.71], [2.39, 1.32, 28.77], [0.12, 8.45, 28.47], [1.66, 8.56, 27.53], [3.84, 1.23, 27.53], [1.73, 2.67, 27.59], [0.04, 2.8, 27.32], [2.48, 7.14, 42.96], [3.14, 5.59, 42.8], [3.21, 0.04, 42.77], [0.8, 7.18, 42.78], [0.16, 5.73, 41.9], [0.15, 8.56, 41.64], [3.92, 4.37, 40.6], [1.53, 5.7, 40.61], [3.91, 7.04, 40.68], [2.37, 7.16, 39.75], [0.14, 5.63, 39.29], [3.08, 8.41, 38.46], [0.98, 7.1, 38.44], [3.08, 5.78, 38.42], [0.14, 8.57, 37.6], [2.37, 7.06, 37.12], [3.94, 7.22, 36.25], [1.52, 8.53, 36.27], [1.68, 5.53, 36.3], [0.11, 5.7, 35.43], [2.4, 4.19, 34.95], [0.82, 6.97, 34.13], [3.24, 5.66, 34.11], [0.82, 4.35, 34.09], [2.4, 7.13, 33.26], [0.11, 5.62, 32.78], [1.68, 5.78, 31.92], [3.78, 7.09, 31.94], [1.68, 8.41, 31.96], [0.11, 8.55, 31.09], [2.4, 7.03, 30.61], [3.11, 5.51, 29.81], [3.23, 8.5, 29.75], [0.83, 7.18, 29.72], [0.11, 5.65, 28.77], [2.35, 4.15, 28.53], [3.88, 4.32, 27.67], [1.56, 5.51, 27.67], [3.98, 7.02, 27.57], [2.31, 6.96, 27.16]], "largest_force_eV_per_A": 0.028}, "notes_on_the_results": {"warnings": ["The joined cell has rearranged, moving an atom of H in BaHBr by 2.8 Å, and another search could end elsewhere."]}, "run_times": ["structure search with the learned potential PET-MAD and D3 (110 atoms): 308 s on 16 vCPUs (AMD EPYC).", "r²SCAN+rVV10 potentials and edges of a bulk crystal in our DFT code, 2 runs (6 to 10 atoms): 4 to 8 s each on 16 vCPUs (AMD EPYC).", "HSE06 band edges of a bulk crystal in our DFT code, 2 runs (6 to 10 atoms): 5 to 20 s each on 16 vCPUs (AMD EPYC, Intel Xeon).", "r²SCAN+rVV10 relaxation of a slab in our DFT code, 3 runs (30 to 110 atoms): 30 to 113 s each on 16 vCPUs (Intel Xeon).", "r²SCAN+rVV10 single point of a slab in our DFT code, 3 runs (30 to 110 atoms): 37 to 138 s each on 16 vCPUs (Intel Xeon)."]}